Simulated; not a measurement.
{"property": "segregation of a dopant, solute or vacancy to a planar fault", "host": "SiC", "host_structure": "zinc-blende", "fault": "antiphase boundary on (1 1 0)", "guest": "P on a site of C, at a charge of +1", "series": ["Guests on sites of C at the antiphase boundary on (1 1 0) in zinc-blende SiC"], "definition": "A segregation energy is that of the cell with the guest at a site, less that with it at the reference, 8.5 Å from the fault's middle. A negative one means that the fault binds the guest. The two elements change places across the boundary, so that as built like atoms bond, as many of each. As the clean fault relaxed, its two sides moved 0.4 Å sideways from the ideal structure's. The cell has a uniform background of opposite charge, and no free carriers. The record is for this charge alone, which needn't be the stable one.", "method": "r²SCAN, with plane waves and PAW, in a fixed periodic cell of 352 sites, in which the faults lie 17 Å apart and the guest 10.7 Å from its images. The learned potential PET-MAD, which knows no charge, relaxed 24 starts, with the guest or its neighbours pushed off each site. r²SCAN relaxed every atom, from each ideal site, shaken and without symmetry. The plane waves faded out smoothly about a cutoff of 390 eV, with Gaussian smearing of 0.01 eV, and energies are taken to zero width. The k-mesh was 2×2×1, shifted off Γ. The DFT code's search for lower electronic states ran on each final structure, and included magnetic ones. HSE06 and PBEsol repeated the main sites as single points on r²SCAN's structures, at 390 and 390 eV. The structures were scaled by 1.000 for PBEsol, which brings the pure host to that functional's own volume. There is no spin–orbit coupling, and no vibration or temperature. Neighbours are listed out to 2.30 Å, or to 1.22 times the nearest one's distance if that is more.", "known_errors": "No segregation energy has been checked against a measurement. Wider or longer cells moved ten guests' energies by 0.003 eV (3%) on average, and at most by 0.019. A search with about three times the starts, and harder shakes, changed one of 32 cases drawn at random by over 0.01 eV: an interstitial H, by 0.08. None of those guests had a lone pair.", "doubts": ["Some of these results are doubtful; see the notes after them."], "segregation_energy_on_the_site_nearest_the_fault's_middle_eV": {"r2SCAN": -1.443, "HSE06": -1.397, "PBEsol": -1.288}, "agreement": "The methods agree on the sign. They span 0.155, or 11% of their mean size.", "sites": [{"height_ang": -0.74, "segregation_energy_eV": {"r2SCAN": -1.443, "HSE06": -1.397, "PBEsol": -1.288}, "r2SCAN": {"without_the_guest": {"neighbours_ang": "1 C at 1.638, 2 Si at 1.894, 1 Si at 1.925"}, "neighbours_ang": "1 C at 1.790, 2 Si at 2.164, 1 Si at 2.219", "move_off_the_site_ang": 0.08, "gap_on_a_mesh_that_misses_the_band_edges_eV": 0.92}}, {"height_ang": -2.4, "segregation_energy_eV": {"r2SCAN": 0.098, "HSE06": 0.106, "PBEsol": 0.085}, "r2SCAN": {"without_the_guest": {"neighbours_ang": "2 Si at 1.868, 2 Si at 1.884"}, "neighbours_ang": "1 Si at 2.128, 1 Si at 2.137, 2 Si at 2.142", "move_off_the_site_ang": 0.02, "gap_on_a_mesh_that_misses_the_band_edges_eV": 0.98}}, {"height_ang": -3.88, "segregation_energy_eV": {"r2SCAN": -0.192}, "r2SCAN": {"without_the_guest": {"neighbours_ang": "2 Si at 1.886, 2 Si at 1.899"}, "neighbours_ang": "2 Si at 2.144, 2 Si at 2.162", "move_off_the_site_ang": 0.02, "gap_on_a_mesh_that_misses_the_band_edges_eV": 0.94}}, {"height_ang": -5.44, "segregation_energy_eV": {"r2SCAN": 0.029}, "r2SCAN": {"without_the_guest": {"neighbours_ang": "2 Si at 1.881, 2 Si at 1.886"}, "neighbours_ang": "4 Si at 2.142", "move_off_the_site_ang": 0.0, "gap_on_a_mesh_that_misses_the_band_edges_eV": 0.96}}, {"height_ang": -6.97, "segregation_energy_eV": {"r2SCAN": -0.09}, "r2SCAN": {"without_the_guest": {"neighbours_ang": "4 Si at 1.889"}, "neighbours_ang": "2 Si at 2.144, 2 Si at 2.152", "move_off_the_site_ang": 0.0, "gap_on_a_mesh_that_misses_the_band_edges_eV": 1.0}}, {"height_ang": 8.52, "role": "the reference", "stands_at_eV": 0.0, "r2SCAN": {"without_the_guest": {"neighbours_ang": "4 Si at 1.885"}, "neighbours_ang": "4 Si at 2.143", "move_off_the_site_ang": 0.0, "gap_on_a_mesh_that_misses_the_band_edges_eV": 1.04}}], "clean_fault_r2SCAN": {"energy_mJ_per_m2": 2265, "expansion_along_the_normal_ang": 0.091, "volume_for_each_site_ang3": 10.39}, "perfect_crystal_r2SCAN": {"space_group": "F-43m (216)", "unstrained_cell_to_which_the_indices_refer": {"a_ang": 4.356, "b_ang": 4.356, "c_ang": 4.356, "alpha": 90.0, "beta": 90.0, "gamma": 90.0}, "bulk_modulus_at_fixed_shape_and_sites_GPa": 227, "unstrained_gap_eV": 1.72}, "structures_r2SCAN": {"about": "The atoms are those nearest the guest, in Å from it, with z along the fault's normal.", "cell_ang": [[6.161, -8.713, 0.0], [6.161, 8.713, 0.0], [0.0, 0.0, 34.066]], "at_a_height_of_-0.74_ang": ["P 0.000 0.000 0.000", "C 0.000 0.777 1.612", "Si 1.764 -1.233 -0.225", "Si -1.764 -1.233 -0.225", "Si 0.000 1.227 -1.849", "Si 1.571 1.819 1.580", "Si -1.571 1.819 1.580", "Si 0.000 -0.415 3.083", "C 3.136 0.023 -0.090", "C -3.136 0.023 -0.090", "C 1.559 -2.201 -1.776", "C -1.559 -2.200 -1.776", "C 1.562 2.220 -1.772", "C -1.562 2.220 -1.772", "C 0.000 0.009 -3.261", "Si 1.567 -2.606 1.570", "Si -1.566 -2.606 1.570", "C 3.083 0.691 1.407", "C -3.083 0.691 1.407"], "at_the_reference": ["P 0.000 0.000 0.000", "Si -1.747 1.241 0.000", "Si 1.747 1.241 0.000", "Si 0.000 -1.231 -1.756", "Si 0.000 -1.231 1.756", "C 3.128 0.001 0.000", "C -3.128 0.001 0.000", "C 0.000 0.002 3.134", "C 0.000 0.003 -3.135", "C -1.566 -2.211 -1.578", "C -1.566 -2.211 1.578", "C 1.566 -2.211 -1.578", "C 1.566 -2.211 1.578", "C -1.565 2.217 1.575", "C 1.565 2.217 1.575", "C -1.565 2.217 -1.575", "C 1.565 2.217 -1.575"]}, "notes_on_the_results": {"doubts": ["The two farthest sites differ by 0.090 eV, or 6% of the largest energy near the fault, so the reference is that uncertain."]}, "run_times": ["r²SCAN relaxation of the perfect crystal, in the DFT code (2 atoms): 8 s on 8 vCPUs (AMD EPYC).", "a search of a boundary's structures on the learned potential PET-MAD (44 atoms): 53 s on 16 vCPUs (Intel Xeon).", "r²SCAN relaxation of a fault, with single points of it and of the perfect crystal, in the DFT code (44 atoms): 201 s on 16 vCPUs (AMD EPYC).", "a search of a guest's sites and forms on the learned potential PET-MAD (352 atoms): 227 s on 16 vCPUs (AMD EPYC).", "r²SCAN runs of the wide cell without a guest, in the DFT code, 2 runs (352 atoms): 26 to 88 s each on 16 vCPUs (AMD EPYC, Intel Xeon).", "r²SCAN relaxation and single point of a guest at one site, in the DFT code, 6 runs (352 atoms): 304 to 3,185 s each on 16 vCPUs (Intel Xeon).", "HSE06 single points on r²SCAN's structures, in the DFT code (352 atoms): 52 s on one H100.", "PBEsol search for the perfect crystal's volume, in the DFT code (2 atoms): 3 s on 8 vCPUs (AMD EPYC).", "PBEsol single points on r²SCAN's structures, in the DFT code, 3 runs (352 atoms): 188 to 352 s each on 16 vCPUs (AMD EPYC, Intel Xeon)."]}